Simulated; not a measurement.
{"property": "energy of slip along a plane", "host": "TaSi2", "host_structure": "C40", "slip": "slip by 1/3[2 -1 -1 0] on (0 1 -1 0)", "series": ["The slip by 1/3[2 -1 -1 0] on (0 1 -1 0) in C40 crystals", "Slip in C40 TaSi2"], "definition": "It's the generalised stacking-fault energy: the excess over the perfect crystal, for each unit of area, as the crystal above a plane slips on that below. Its highest value is the unstable fault energy, and isn't a dislocation's Peierls barrier. On the straight path the atoms and the cell relax only along the normal. Its second half mirrors its first. On the free path they also relax sideways, at right angles to the vector. No atom relaxes along the vector, and the plane keeps its smallest cell, so a lower route may exist. This slip was chosen for its wide gap and short vector, and needn't be one that the crystal uses. Where the plane has unlike gaps between its layers of atoms, the curve is for one of them, which the structure shows.", "method": "r²SCAN, with plane waves and PAW, in a leaning periodic cell of 45 atoms with no vacuum, and one slip plane in its 21 Å. The learned potential PET-MAD mapped 187 shifts, up to 1.7 Å to either side of the straight path, in each of 2 gaps between atomic planes, and chose the gap. Its lowest route gave the free path's starts. The plane waves faded out smoothly about a cutoff of 330 eV, with Gaussian smearing of 0.2 eV, and energies are taken to zero width. It was relaxed on 7×5×2 k-points, and its energy is on 12×9×2. The DFT code's search for lower electronic states ran on each final structure, on the coarser mesh, and included magnetic ones. PBEsol, RPBE and LDA repeated the highest points as single points on r²SCAN's structures, at 300, 300 and 300 eV. The structures were scaled by 0.998 for PBEsol, 1.011 for RPBE and 0.992 for LDA, which brings the pure host to that functional's own volume. There is no spin–orbit coupling, and no vibration or temperature. Neighbours are listed out to 3.11 Å, or to 1.22 times the nearest one's distance if that is more.", "known_errors": "The energy of slip hasn't been checked against measurements. Cells half as long again moved six curves' tops by 0.3% on average. A search on a wider grid, with about four times the points, found no lower unbroken path for any of 20 curves drawn at random.", "geometry_r2SCAN": {"vector_in_the_printed_cells_ang": [-4.776, 0.0, 0.0], "its_length_ang": 4.776, "gap_between_the_atomic_planes_ang": 0.656}, "straight_path": {"highest_energy_mJ_per_m2": {"r2SCAN": 2927, "PBEsol": 3026, "RPBE": 2661, "LDA": 3060}, "agreement": "The methods agree on the sign. They span 399, or 14% of their mean size.", "its_share_of_the_vector": 0.28, "steepest_slope_r2SCAN_GPa": 38.88, "curve_r2SCAN": {"share_of_the_vector": [0.062, 0.125, 0.188, 0.25, 0.28, 0.312, 0.375, 0.438, 0.5], "energy_mJ_per_m2": [401, 1417, 2447, 2896, 2927, 2892, 2759, 2644, 2601], "restoring_stress_GPa": [25.95, 38.88, 26.46, 5.14, -0.42, -3.49, -4.55, -2.78, 0.0], "expansion_along_the_normal_ang": [0.02, 0.12, 0.38, 0.71, 0.79, 0.84, 0.9, 0.92, 0.93], "shortest_distance_across_the_plane_ang": ["Si–Si 2.41", "Si–Si 2.30", "Si–Si 2.32", "Si–Si 2.37", "Si–Si 2.37", "Si–Si 2.36", "Si–Si 2.35", "Si–Si 2.34", "Si–Si 2.35"]}, "at_the_highest_point_r2SCAN": {"on_the_coarser_mesh_mJ_per_m2": 2939, "nearest_inequivalent_atoms": [{"element": "Si", "height_ang": -1.41, "neighbours_ang": "1 Si at 2.489, 1 Si at 2.513, 1 Ta at 2.560, 1 Ta at 2.596, 1 Ta at 2.699, 1 Si at 2.751, 1 Ta at 2.801", "bader_charge_e": -0.46}, {"element": "Si", "height_ang": -1.39, "neighbours_ang": "1 Si at 2.371, 1 Si at 2.518, 2 Ta at 2.590, 1 Ta at 2.694, 1 Si at 2.770, 1 Ta at 2.796", "bader_charge_e": -0.47}, {"element": "Ta", "height_ang": -0.79, "neighbours_ang": "2 Si at 2.593, 1 Si at 2.596, 2 Si at 2.640, 1 Si at 2.694, 1 Si at 2.758", "bader_charge_e": 0.95}, {"element": "Si", "height_ang": 0.79, "neighbours_ang": "1 Si at 2.489, 1 Ta at 2.589, 1 Si at 2.591, 1 Ta at 2.694, 1 Ta at 2.729, 1 Si at 2.782, 1 Ta at 2.830", "bader_charge_e": -0.5}, {"element": "Si", "height_ang": 0.79, "neighbours_ang": "1 Si at 2.371, 1 Si at 2.590, 1 Ta at 2.608, 1 Ta at 2.709, 1 Si at 2.783, 1 Ta at 2.811", "bader_charge_e": -0.39}, {"element": "Si", "height_ang": 1.59, "neighbours_ang": "1 Ta at 2.558, 1 Ta at 2.567, 2 Si at 2.591, 1 Ta at 2.595, 1 Ta at 2.693, 2 Si at 2.741", "bader_charge_e": -0.63}], "cell_ang": [[4.776, 0.0, 0.0], [0.0, 6.558, 0.0], [1.051, 0.0, 21.473]], "atoms_ang": ["Si 3.641 1.093 0.359", "Si 1.136 5.465 0.361", "Si 4.776 3.279 1.019", "Ta 1.194 1.093 1.768", "Ta 3.582 5.465 1.768", "Si 2.388 3.279 2.524", "Si 3.524 1.093 3.192", "Si 1.253 5.465 3.197", "Ta 4.776 3.279 3.845", "Si 1.253 1.093 4.494", "Si 3.524 5.465 4.497", "Si 2.388 3.279 5.112", "Ta 3.582 1.093 5.879", "Ta 1.194 5.465 5.912", "Si 4.776 3.279 6.744", "Si 1.136 1.093 7.243", "Si 3.641 5.465 7.264", "Ta 2.388 3.279 7.870", "Si 2.303 1.093 9.442", "Si 4.574 5.465 9.444", "Si 3.439 3.279 10.243", "Ta 4.633 1.093 10.864", "Ta 2.245 5.465 10.827", "Si 1.051 3.279 11.589", "Si 2.186 1.093 12.221", "Si 4.691 5.465 12.225", "Ta 3.439 3.279 12.936", "Si 4.691 1.093 13.544", "Si 2.186 5.465 13.533", "Si 1.051 3.279 14.198", "Ta 2.245 1.093 14.975", "Ta 4.633 5.465 14.973", "Si 3.439 3.279 15.733", "Si 4.574 1.093 16.381", "Si 2.303 5.465 16.381", "Ta 1.051 3.279 17.041", "Si 2.303 1.093 17.694", "Si 4.574 5.465 17.694", "Si 3.439 3.279 18.352", "Ta 4.633 1.093 19.110", "Ta 2.245 5.465 19.109", "Si 1.051 3.279 19.864", "Si 2.186 1.093 20.519", "Si 4.691 5.465 20.520", "Ta 3.439 3.279 21.176"]}}, "free_path": "It leapt 2.4 Å sideways between two points, past a ridge that wasn't calculated, so it gives no barrier.", "perfect_crystal_r2SCAN": {"space_group": "P6_222 (180)", "unstrained_cell_to_which_the_indices_refer": {"a_ang": 4.776, "b_ang": 4.776, "c_ang": 6.558, "alpha": 90.0, "beta": 90.0, "gamma": 120.0}, "bulk_modulus_at_fixed_shape_and_sites_GPa": 196, "atoms": [{"element": "Si", "neighbours_ang": "2 Si at 2.549, 2 Ta at 2.603, 1 Si at 2.622, 2 Ta at 2.724, 1 Ta at 2.825, 2 Si at 2.828", "bader_charge_e": -0.47}, {"element": "Ta", "neighbours_ang": "4 Si at 2.603, 4 Si at 2.724, 2 Si at 2.825", "bader_charge_e": 0.94}]}, "run_times": ["r²SCAN relaxation of the perfect crystal, in the DFT code (9 atoms): 55 s on 8 vCPUs (AMD EPYC).", "a search of paths of slip on the learned potential PET-MAD (27 atoms): 126 s on 16 vCPUs (AMD EPYC).", "r²SCAN single points of the perfect crystal, in the DFT code (45 atoms): 281 s on 8 vCPUs (AMD EPYC).", "r²SCAN relaxations and single points along a slip, in the DFT code, 25 runs (45 atoms): 188 to 560 s each on 16 vCPUs (AMD EPYC).", "PBEsol search for the perfect crystal's volume, in the DFT code (9 atoms): 19 s on 8 vCPUs (AMD EPYC).", "PBEsol single points on r²SCAN's structures, in the DFT code (45 atoms): 233 s on 16 vCPUs (AMD EPYC).", "RPBE search for the perfect crystal's volume, in the DFT code (9 atoms): 19 s on 8 vCPUs (AMD EPYC).", "RPBE single points on r²SCAN's structures, in the DFT code (45 atoms): 206 s on 16 vCPUs (AMD EPYC).", "LDA search for the perfect crystal's volume, in the DFT code (9 atoms): 14 s on 8 vCPUs (AMD EPYC).", "LDA single points on r²SCAN's structures, in the DFT code (45 atoms): 228 s on 16 vCPUs (AMD EPYC)."]}